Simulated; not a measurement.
{"formula": "Sc2Ni3RhSi4", "space_group": "P-4m2", "property": "plasma frequency and Fermi velocity", "method": {"name": "r²SCAN", "program": "The DFT code and BoltzTraP2 26.3.1", "known_error": "In our tests on 28 metals, its plasma frequencies missed the measured ones by 13% in the median and were mostly too high, most of all in the magnets Fe and FeSn, at 1.7 and 2.6 times the measured."}, "notes": ["BoltzTraP2 interpolated the bands from 910 irreducible k-points. The sums over the Fermi surface are at 300 K, without spin–orbit coupling. The plasma frequency is Drude's, unscreened. All electrons are taken to have one mean free path λ, which isn't calculated. Correlations that make electrons heavier are left out."], "values": {"plasma_frequency_eV": 4.56, "rms_fermi_velocity_1e5_m_per_s": 5.35, "resistivity_times_mean_free_path_1e-16_ohm_m2": 13.1, "lowest_plasma_frequency_eV": 4.12, "highest_plasma_frequency_eV": 4.76, "resistivity_times_mean_free_path_along_best_axis_1e-16_ohm_m2": 11.7, "resistivity_times_mean_free_path_along_worst_axis_1e-16_ohm_m2": 17.1}, "structure": {"cell": {"a": 3.809, "c": 9.63}, "sites": [["Sc", "2g", 0, 0.5, 0.259], ["Ni", "1a", 0, 0, 0], ["Ni", "2g", 0, 0.5, 0.6284], ["Rh", "1b", 0.5, 0.5, 0], ["Si", "1c", 0.5, 0.5, 0.5], ["Si", "1d", 0, 0, 0.5], ["Si", "2g", 0, 0.5, 0.8584]], "relaxed_in": "r²SCAN", "starting_structure": "a guess, made by putting other elements into another crystal's structure, and relaxing or resizing it with learned potentials"}, "ground_state": {"method": "r²SCAN", "program": "dft", "energy_above_hull_meV_per_atom": 0, "magnetic_order": "none"}, "notes_on_the_results": {"notes": ["The plasma frequency is 4.76 eV in the ab plane and 4.12 along c, with a root mean square of 4.56. On their own k-mesh, these sums have 0.39 states per eV and atom at the Fermi level.", "The resistivity times λ is 11.7 × 10⁻¹⁶ Ω m² in the ab plane and 17.1 along c, with a harmonic mean of 13.1."]}, "run_times": {"this_property": ["r²SCAN single point with band energies (10 atoms, 300 k-points, bands at 72 k-points): 22 s on 4 vCPUs (AMD EPYC).", "r²SCAN single point with band energies, 6 runs (10 atoms, 300 k-points): from 10 s (bands at 360 k-points) to 26 s (bands at 910 k-points) on 16 vCPUs (AMD EPYC), summing to 1.9 min.", "BoltzTraP2, band interpolation and Boltzmann transport, 4 runs (10 atoms, 7 bands): from 5 s (72 irreducible k-points) to 10 s (910 irreducible k-points) on 4 vCPUs (AMD EPYC), summing to 27 s.", "Together these used 33 vCPU-minutes."]}}